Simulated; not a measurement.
{"formula": "Y2PtSi3", "space_group": "Imm2", "property": "electric field gradients and quadrupole couplings", "method": {"name": "r²SCAN", "program": "dft", "known_error": "These runs use's own PAW data, which differ from the ground state's."}, "notes": ["The gradients are for atoms at rest. Vzz is the tensor's principal value of largest size. A site's number counts its element's sites in the structure's order.", "Spin–orbit coupling is left out, which can move the gradients at and beside Pt. In our tests it moved some heavy elements' by next to nothing, and Bi's in Bi₂Se₃ by over half.", "We haven't compared a gradient at Pt with measurement, so the known error doesn't cover it."], "caution": "Some of these results are doubtful; see the notes after them.", "values": {"sites": {"Y1": {"Vzz_1e21_V_per_m2": 3.42, "asymmetry": 0.14}, "Y2": {"Vzz_1e21_V_per_m2": 1.78, "asymmetry": 0.37}, "Pt": {"Vzz_1e21_V_per_m2": 29.5, "asymmetry": 0.14, "Vzz_axis": "along a"}, "Si1": {"Vzz_1e21_V_per_m2": 2.47, "asymmetry": 0.84}, "Si2": {"Vzz_1e21_V_per_m2": 2.37, "asymmetry": 0.73}, "Si3": {"Vzz_1e21_V_per_m2": 2.15, "asymmetry": 0.46}}}, "structure": {"cell": {"a": 4.004, "b": 4.12, "c": 14.15}, "sites": [["Y", "2a", 0, 0, 0], ["Y", "2b", 0, 0.5, 0.2563], ["Pt", "2a", 0, 0, 0.5869], ["Si", "2a", 0, 0, 0.4225], ["Si", "2b", 0, 0.5, 0.6688], ["Si", "2b", 0, 0.5, 0.8332]], "relaxed_in": "r²SCAN", "starting_structure": "a guess, made by putting other elements into another crystal's structure, and relaxing or resizing it with learned potentials"}, "ground_state": {"method": "r²SCAN", "program": "dft", "energy_above_hull_meV_per_atom": 63, "magnetic_order": "none"}, "notes_on_the_results": {"notes": ["By Löwdin's projections in the DFT code, Pt's d orbitals hold 9.01 electrons, and dxy + dx²−y² − (dxz + dyz)/2 − dz² is −0.14, with z along the axis of Vzz. These counts move charge from anions to cations, so they compare only between sites with like neighbours, and to about 0.03 electron. A positive imbalance makes Vzz more positive, but uneven p orbitals, which aren't counted, often outweigh it.", "The gradient at Pt is what is left of large parts that cancel.", "At Y1, Y2, Si1, Si2 and Si3, a coarser mesh of k-points may change the gradient by up to a quarter, or by 0.04 × 10²¹ V/m² where it is small.", "Where the asymmetry is near 1, Vzz's sign and axis say little.", "The remaining notes are on the crystal's structure and ground state.", "The crystal lies 63 meV per atom above another structure of this formula, one built by analogy with a form of Y₂PdSi₃, in space group P6/mmm."]}, "run_times": {"this_property": ["r²SCAN single point with electric field gradients (6 atoms, 3,200 k-points): 60 s on 4 vCPUs (Intel Xeon).", "r²SCAN single point with electric field gradients on a coarser k-mesh as a check (6 atoms, 1,728 k-points): 69 s on 4 vCPUs (Intel Xeon).", "r²SCAN single point (6 atoms, 768 k-points): 27 s on 4 vCPUs (Intel Xeon).", "Together these used 10 vCPU-minutes."]}}